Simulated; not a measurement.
{"series": "Adsorption of the monoaminosilanes on chlorinated monoclinic HfO₂(-111), with 2.3 terminal Cl and 6.9 bridging Cl per nm²", "what_changes": "the amino group", "about": "These values are gathered from the members' own records, and the series may have further members that aren't given here. A pair of members is compared in the methods that have both. The methods disagree on it if two put it in opposite orders, each by more than any stated margin, and it's otherwise too close to tell if one is within that margin. Signs are counted likewise. A percentage is null where the mean size is within the margin. Agreement between methods doesn't show that they're right.", "quantities": [{"quantity": "adsorption energy, in eV", "methods_and_checks": ["Plane-wave PAW DFT, with one adsorbate in a periodic slab's cell. A learned potential proposed the poses, r²SCAN+rVV10 relaxed the best, and the other functionals took its lowest structure, which they relaxed again on metals and left as it was elsewhere, so another form may be lower in them. Each value is for the lowest structure found in which the adsorbate stays whole, counted from the clean slab and the free adsorbate, and is negative for binding. A member that reacted in every start, or in effect in its lowest structure, is missing. Reactions weren't searched for and no barrier was calculated, so a member with no remark on a lower product may be only metastable too. Members can also differ in their cell, as each one's coverage shows, and unlike surfaces in their slab's thickness and in how fully they're ended."], "members": [{"member": "SiH3(NMe2)", "note": "0.8 per nm²; no bond to the surface; its class is unchecked against measurements", "r²SCAN+rVV10": -0.43, "rev-vdW-DF2": -0.4, "RPBE-D3": -0.43, "HSE06-D3": -0.55, "ωB97M-V": -0.51}, {"member": "SiH3(NiPr2)", "note": "0.8 per nm²; no bond to the surface; its class is unchecked against measurements", "r²SCAN+rVV10": -0.51, "rev-vdW-DF2": -0.46, "RPBE-D3": -0.51, "HSE06-D3": -0.63, "ωB97M-V": -0.61}, {"member": "SiH3(NSi2H6)", "note": "0.8 per nm²; no bond to the surface; its class is unchecked against measurements", "r²SCAN+rVV10": -0.44, "rev-vdW-DF2": -0.41, "RPBE-D3": -0.45, "HSE06-D3": -0.65, "ωB97M-V": -0.54}], "agreement": {"margin": 0.05, "all methods": {"on_each_member's_sign": {"agree": 3, "disagree": 0}, "on_each_pair's_order": {"agree": 1, "disagree": 0, "too_close_to_tell": 2}}, "rev-vdW-DF2 against r²SCAN+rVV10": {"on_each_member's_sign": {"agree": 3, "disagree": 0}, "on_each_pair's_order": {"agree": 1, "disagree": 0, "too_close_to_tell": 2}, "mean_difference": 0.0367, "mean_absolute_difference_as_percent_of_the_mean_size": 8.0, "mean_absolute_difference_in_changes_between_members_as_percent_of_their_mean_size": 25.0}, "RPBE-D3 against r²SCAN+rVV10": {"on_each_member's_sign": {"agree": 3, "disagree": 0}, "on_each_pair's_order": {"agree": 2, "disagree": 0, "too_close_to_tell": 1}, "mean_difference": -0.00333, "mean_absolute_difference_as_percent_of_the_mean_size": 0.7, "mean_absolute_difference_in_changes_between_members_as_percent_of_their_mean_size": 12.5}, "HSE06-D3 against r²SCAN+rVV10": {"on_each_member's_sign": {"agree": 3, "disagree": 0}, "on_each_pair's_order": {"agree": 1, "disagree": 0, "too_close_to_tell": 2}, "mean_difference": -0.15, "mean_absolute_difference_as_percent_of_the_mean_size": 32.6, "mean_absolute_difference_in_changes_between_members_as_percent_of_their_mean_size": 112.5}, "ωB97M-V against r²SCAN+rVV10": {"on_each_member's_sign": {"agree": 3, "disagree": 0}, "on_each_pair's_order": {"agree": 2, "disagree": 0, "too_close_to_tell": 1}, "mean_difference": -0.0933, "mean_absolute_difference_as_percent_of_the_mean_size": 20.3, "mean_absolute_difference_in_changes_between_members_as_percent_of_their_mean_size": 25.0}}}]}